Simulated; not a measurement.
{"formula": "FrTaN2", "space_group": "Fd-3m", "property": "effective masses", "method": {"name": "r²SCAN without spin–orbit coupling or phonons, as the bare bands' conductivity masses, averaged over each edge's carriers at 300 K", "program": "The DFT code and BoltzTraP2 26.3.1", "known_error": "In our tests against HSE06 with spin–orbit coupling, r²SCAN's mean masses were 8% off for the electrons of 12 semiconductors and 13% off for the holes of nine, which were mostly too light."}, "notes": ["The distance to the next band is the least at one k-point, among the states within 0.1 eV of the edge.", "Spin–orbit coupling on its heavy atoms can change the masses markedly.", "The remaining notes are on the crystal's structure and ground state.", "Nearly all the compounds of Fr from which the hull is built are copies of like elements' compounds, so a missing competing phase is likelier than usual.", "The gap in r²SCAN is typically 20 to 30% too narrow, by our tests."], "structure": {"origin_choice": 2, "cell": {"a": 8.913}, "sites": [["Fr", "8a", 0.125, 0.125, 0.125], ["Ta", "8b", 0.375, 0.375, 0.375], ["N", "16d", 0.5, 0.5, 0.5]], "relaxed_in": "r²SCAN", "starting_structure": "a guess, made by putting other elements into another crystal's structure, with its cell estimated from like compounds, by learned potentials and a fit to DFT's volumes"}, "values": {"electron_mass_mₑ": 0.48, "electron_density_of_states_mass_mₑ": 0.77, "effective_density_of_conduction_states_at_300_K_per_cm3": 1.7e+19, "conduction_bottom_at": "Γ", "distance_to_the_next_conduction_band_eV": 0.0, "hole_mass_mₑ": 0.58, "hole_density_of_states_mass_mₑ": 4.2, "effective_density_of_valence_states_at_300_K_per_cm3": 2.2e+20, "valence_top_at": "L", "distance_to_the_next_valence_band_eV": 0.0}, "ground_state": {"method": "r²SCAN", "program": "dft", "energy_above_hull_meV_per_atom": 0, "magnetic_order": "none"}, "notes_on_the_results": {"notes": ["Two bands meet at the conduction bottom, to within 5 meV."]}, "run_times": {"this_property": ["r²SCAN single point with band energies, 2 runs (8 atoms, 4×4×4 k-mesh): 10 s (bands at 20 k-points) and 17 s (bands at 84 k-points) on 4 vCPUs (Intel Xeon).", "r²SCAN single point with band energies, 4 runs (8 atoms, 4×4×4 k-mesh): from 7 s (bands at 174 k-points) to 13 s (bands at 320 k-points) on 16 vCPUs (Intel Xeon), summing to 41 s.", "BoltzTraP2, band interpolation and Boltzmann transport (8 atoms, 6 bands, 467 irreducible k-points): 19 s on 4 vCPUs (AMD EPYC).", "Together these used 14 vCPU-minutes."]}}